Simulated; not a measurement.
{"reaction": "Ga(CH3)3 + SiCl4 → Ga(CH3)2Cl + SiCl3CH3", "what": "Exchange of ligands in the gas: CH3 on Ga changes places with Cl on the Si of SiCl4.", "about": "One reaction of two uncharged molecules in the gas. The first is a precursor for atomic layer or chemical vapour deposition, a fragment of one or the product of its earlier exchanges, and the other a co-reactant, etchant, by-product or radical that it may meet. Such reactions run where doses overlap, and are only analogues of those on a surface. The reaction was listed by rule, so the same pair may react faster in another way, and its molecules may never have been made. Each is taken as a monomer, though some, such as BH3 and many of Al's, dimerise. Formulas show which atoms are joined, and no multiple bonds.", "method": {"program": "PySCF 2.15.1, in Gaussian basis sets with density fitting. Elements beyond Kr have scalar-relativistic core potentials, and lighter ones no relativity.", "search": "The learned potential OrbMol-v2 searched each molecule's shapes, conformers and spins. It sought the path from random guesses with the bonds half made, and by drawing the free molecules together, and followed each saddle down on both sides. Isomers of one complex are taken to interconvert freely.", "structures": "The lowest few forms of each molecule and the lowest path's saddles were relaxed in ωB97X-D3(BJ), in def2-TZVP with def2-SVP on C and H. So were that path's intermediates, and the reactants' complex and the deepest one where the potential binds them by over 34 kJ/mol, in one whole spin. That functional also gave the harmonic vibrations (by finite differences), the dipoles, the Mayer bond orders and the Hirshfeld charges, whose free atoms are spherical, spin-restricted Hartree–Fock ones.", "energies": "Single points on those structures in def2-TZVPD, with no counterpoise correction. ωB97M-V is the main method, and each molecule has the spin that is lowest in it. Open shells are unrestricted, and so is a singlet saddle, pair's complex or molecule with a partly filled d shell, where ωB97X-D3(BJ) finds that lower. Those states were tested for stability only in that functional, from which the others start. The d⁰ molecules of Cr, Ru and Os were tested too, unless a doubt says otherwise, but are taken as open shells only where all four functionals prefer that by 8 kJ/mol or more, since exact exchange favours it. Other singlet molecules are restricted and untested. r²SCAN has no exact exchange, and usually puts barriers too low. Spin–orbit coupling is left out, but for the levels of free O, OH and halogen atoms, which are from separate first-order PBE0 runs in our DFT code.", "CCSD(T)": "On restricted Hartree–Fock orbitals with a frozen core, in def2-TZVPP, plus MP2's change on going to def2-QZVPP. It isn't extrapolated to a complete basis. Transition metals' outer s and p shells, and the d shells of Ga to Br and In to I, are correlated in these valence bases with no counterpoise correction, which overbinds their saddles and complexes (by up to 26 kJ/mol, or 39%, in a few tests in MP2).", "thermal_terms": "Ideal gases at 1 bar, of rigid rotors with unscaled harmonic vibrations, each in one conformer. The entropy of modes under about 100 cm⁻¹ is damped by Grimme's formula. All the methods share these terms.", "rates": "Transition-state theory from the free reactants over each saddle, with Eckart's tunnelling. That is in series with their meeting, as hard spheres 5 Å across, and with the products' parting, by detailed balance with such a meeting (or for a single product, with its falling apart at kT/h). They're forward rates, in the limit of high pressure, with any complex in a steady state. An error of 10 kJ/mol changes one eightfold at 300 °C. The shared entropies' error can be tenfold too, and isn't in the spread."}, "known_errors": ["Against measurements on small molecules, ωB97M-V missed three of our five marks. Its reaction enthalpies are off by 7 kJ/mol on average (8%) in 27 cases with no transition metal, which passed, and by 20 (24%) in 14 with one, which missed. Its 16 rates of abstraction are off threefold on average, which passed. Its 12 other rates are off twentyfold, and their changes between like cases by 106%, which missed. The worst are its only two of transition metals: Ti(NMe2)4 with NH3 is ten million times too slow, for no known reason, and Fe(CO)4 with H2, which changes spin, 20,000 times too fast. Its 20 activation energies are off by 7 kJ/mol (42%), which missed. In that order CCSD(T), which lacks that Ti case, is off by 6%, 16%, elevenfold, eightfold and 21%. Four more cases have no calculated rate. Nearly all the rates are of silanes and germanes, and none is of Mo, W, Ru, Rh or Ir, nor of an exchange between centres, a silylation, an addition to an oxo or a transfer of O.", "In 47 random cases with a rate, most of them small, a separate search from other random starts gave one over ten times higher in 1 (2%), by 300,000 times, and over ten times lower in 2.", "DFT refines only the potential's lowest saddle for a stage, unless that fails. "], "molecules": {"Ga(CH3)3": {"spin": "singlet", "reacting_bonds": ["Ga–C 1.97 Å, order 1.03"], "charges_e": ["Ga +0.52"], "dipole_D": 0.0, "symmetry_number": 6}, "SiCl4": {"spin": "singlet", "reacting_bonds": ["Si–Cl 2.02 Å, order 1.25"], "charges_e": ["Si +0.34"], "dipole_D": 0.01, "symmetry_number": 12}, "Ga(CH3)2Cl": {"spin": "singlet", "reacting_bonds": ["Ga–Cl 2.17 Å, order 1.04"], "charges_e": ["Ga +0.53"], "dipole_D": 2.94, "symmetry_number": 2}, "SiCl3CH3": {"spin": "singlet", "reacting_bonds": ["Si–C 1.84 Å, order 1.18"], "charges_e": ["Si +0.36"], "dipole_D": 2.03, "symmetry_number": 3}}, "reaction_enthalpy_at_298_K_kJ_mol": {"ωB97M-V": -81.6, "PW6B95-D3(BJ)": -83.2, "PBE0-D3(BJ)": -84.0, "r²SCAN-D4": -84.0, "CCSD(T)": -78.8, "range": "5.2 kJ/mol, 6% of their mean size", "signs": "agree"}, "of_which_zero_point_kJ_mol": 4.5, "reaction_entropy_at_298_K_J_mol_K": 11.3, "ωB97M-V_reaction_free_energy_at_1_bar_kJ_mol": {"100 °C": -86.1, "200 °C": -87.7, "300 °C": -89.3, "400 °C": -90.9}, "paths": [{"whole_spin": "singlet", "tries": 128, "path": "The lowest found. A lower one may exist.", "stages": [{"saddle_between": "the reactants' complex and the products' complex, by descents on the potential, whose saddle is like this one", "imaginary_mode_cm-1": "203i", "enthalpy_over_the_free_reactants_at_298_K_kJ_mol": {"ωB97M-V": 102.0, "PW6B95-D3(BJ)": 96.5, "PBE0-D3(BJ)": 95.0, "r²SCAN-D4": 97.7, "CCSD(T)": 107.2, "range": "12.2 kJ/mol, 12% of their mean size", "signs": "agree"}, "of_which_zero_point_kJ_mol": 8.3, "entropy_at_298_K_J_mol_K": -182.4, "parting": ["Ga–C 2.11 Å, order 0.59", "Si–Cl 2.13 Å, order 0.93"], "forming": ["Ga–Cl 2.43 Å, order 0.37", "Si–C 2.33 Å, order 0.56"], "charge_on_the_first_reactants_atoms_e": 0.06, "structure_Å": "Ga 0.00 0.00 0.00; C 0.01 -1.85 0.64; H 0.25 -1.89 1.71; H 0.75 -2.45 0.11; H -0.98 -2.31 0.49; C -1.50 1.18 -0.45; H -2.26 0.64 -1.04; H -1.98 1.55 0.47; H -1.16 2.05 -1.03; C 1.42 1.30 0.86; H 2.39 1.42 1.35; H 1.07 2.29 0.57; H 0.83 0.96 1.75; Cl 4.32 -0.36 -2.05; Si 2.88 0.39 -0.71; Cl 3.50 2.34 -0.84; Cl 3.33 -0.96 0.78; Cl 1.29 -0.07 -2.06"}]}], "rates": {"°C": [100, 200, 300, 400], "log10_rate_constant_cm3_per_molecule_and_s": {"ωB97M-V": [-30.2, -27.0, -24.8, -23.3], "PW6B95-D3(BJ)": [-29.4, -26.4, -24.3, -22.9], "PBE0-D3(BJ)": [-29.2, -26.2, -24.2, -22.8], "r²SCAN-D4": [-29.6, -26.5, -24.5, -23.0], "CCSD(T)": [-30.9, -27.6, -25.3, -23.7], "range": [1.7, 1.4, 1.1, 0.9]}, "ωB97M-V_log10_chance_per_collision": [-20.6, -17.5, -15.4, -13.9], "ωB97M-V_limited_at_300_°C_by": "a saddle", "ωB97M-V_tunnelling_factor_at_the_highest_saddle": [1.0, 1.0, 1.0, 1.0]}, "run_times": ["search over shapes, conformers and spins, with the learned potential OrbMol-v2, 4 runs (5 to 13 atoms): 10 to 24 s each on 4 vCPUs (AMD EPYC, Intel Xeon).", "ωB97X-D3(BJ) relaxations and vibrations, and single points in four functionals, in PySCF, 2 runs (10 to 13 atoms): 248 to 341 s each on 4 vCPUs (Intel Xeon).", "ωB97X-D3(BJ) relaxations and vibrations, and single points in four functionals, in PySCF, 2 runs (5 to 8 atoms): 105 to 155 s each on 8 vCPUs (AMD EPYC).", "search for a reaction's path, with the learned potential OrbMol-v2, 2 runs (18 atoms): 673 to 682 s each on 16 vCPUs (AMD EPYC).", "ωB97X-D3(BJ) saddle search and vibrations, and single points in four functionals, in PySCF (18 atoms): 861 s on 16 vCPUs (AMD EPYC).", "CCSD(T) in a triple-zeta basis, and MP2 in that and a quadruple-zeta one, in PySCF (18 atoms): 4,188 s on 32 vCPUs (AMD EPYC).", "CCSD(T) in a triple-zeta basis, and MP2 in that and a quadruple-zeta one, in PySCF, 4 runs (5 to 13 atoms): 164 to 567 s each on 8 vCPUs (AMD EPYC, Intel Xeon)."]}